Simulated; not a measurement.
{"formula": "Li3CmSe3", "space_group": "R-3", "property": "orbital make-up of the electronic states", "method": {"name": "r²SCAN, with Löwdin's projections of the states", "program": "our DFT code", "known_error": "In our tests on 61 crystals, our DFT code and VASP agreed within 0.05 eV on a centre and 1 point on a share nine times in ten, but another choice of orbitals often changes a share by 10 to 60% of itself, and typically moves a centre by 0.1 eV, or by 0.3 for an early metal's d and 0.7 for a metal's p."}, "notes": ["Our DFT code projects the states on free atoms' orbitals, made orthogonal by Löwdin's method, and our own script averages over energy, so counts and shares are approximate.", "A shell's centre is the mean energy of the middle 80% of its filled states, over all its element's atoms, and its marks are the means around their 10% and 90% points. Its count includes its share of the bonds, so a formally empty shell has one too.", "Energies are from the valence-band top, and states are counted down to −12 eV, or −17 for Cm 6d and Se 4p. A shell may have gaps between its marks, so its centre is a mean and needn't be a level. Weight in a distant band can pull a mark far out, and the centre too.", "In reality the 5f states of Cm are much changed by spin–orbit coupling and by correlation, which are left out, so their figures are only a rough guide.", "The shares of the highest filled and the lowest empty state are means over any states that are degenerate with them. Those within 0.3 eV can differ, since a flatter band nearby can outweigh that state.", "The rest of the states lies in shells that aren't named, such as most elements' outer s, or in no orbital, as between the atoms. Most metals' empty p shells aren't projected on, so their neighbours' counts and shares take in part of that weight.", "The d shell of Cm is wide enough to take in part of the neighbours' states, so its weight in the filled states can be too high.", "These states are calculated without spin–orbit coupling, which would split Se 4p.", "The remaining notes are on the crystal's structure and ground state.", "Nearly all the compounds of Cm from which the hull is built are copies of like elements' compounds, so a missing competing phase is likelier than usual.", "The gap in r²SCAN is typically 20 to 30% too narrow, by our tests.", "With spin–orbit coupling a gap in r²SCAN is usually too narrow, so it needn't be nearer the real one than the gap without.", "r²SCAN can choose the wrong magnetic order, or give one to a crystal that really has none."], "values": {"filled_shells": {"Cm 6d": {"electrons_per_atom": 1.9, "centre_eV": null, "lower_mark_eV": null, "upper_mark_eV": -1.0}, "Cm 5f": {"electrons_per_atom": 7.2, "centre_eV": -2.41, "lower_mark_eV": -2.6, "upper_mark_eV": -1.6}, "Se 4p": {"electrons_per_atom": 5.0, "centre_eV": -1.53, "lower_mark_eV": -2.8, "upper_mark_eV": -0.5}}, "shares_within_0.3_eV_of_the_valence_band_top_percent": {"Se 4p": 87, "Cm 5f": 9, "Cm 6d": 2, "the rest": 2}, "shares_within_0.3_eV_of_the_conduction_band_bottom_percent": {"Cm 5f": 88, "Cm 6d": 7, "Se 4p": 2, "the rest": 3}, "shares_of_the_highest_filled_state_percent": {"Se 4p": 87, "Cm 5f": 12, "the rest": 1}, "shares_of_the_lowest_empty_state_percent": {"Cm 5f": 80, "Cm 6d": 13, "Se 4p": 2, "the rest": 5}}, "structure": {"cell": {"a": 7.365, "c": 20.46}, "sites": [["Li", "18f", 0.0088, 0.3091, 0.122], ["Cm", "6c", 0, 0, 0.3338], ["Se", "18f", 0.0039, 0.3613, 0.9159]], "relaxed_in": "r²SCAN", "starting_structure": "a guess, made by putting other elements into another crystal's structure, with its cell estimated from like compounds, by learned potentials and a fit to DFT's volumes"}, "ground_state": {"method": "r²SCAN", "program": "our DFT code", "energy_above_hull_meV_per_atom": 15, "magnetic_order": "antiferromagnetic"}, "notes_on_the_results": {"notes": ["Part of Cm 6d lies far down, among the s bands, which pull its lower mark down to −11.6 eV, and can pull its centre too, which comes out at −3.05 eV, so neither is given as a value."]}, "run_times": {"this_property": ["Our DFT code, r²SCAN single point with density of states (14 atoms, 4×4×4 k-mesh, 9×9×9 k-mesh for the density of states, spin-polarised): 2.6 min on 16 vCPUs (Intel Xeon)."]}}